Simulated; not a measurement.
{"formula": "Ta2Se3", "space_group": "C2/m", "property": "Bader charges", "method": {"name": "r²SCAN, with Bader's analysis of the density", "program": "our DFT code", "known_error": "In our tests on over 100 crystals, our DFT code's and VASP's mean charges of an element differed by 0.01 e in the median, and by about 0.3 e at most, in perchlorates, where our DFT code's match a calculation with all the electrons."}, "notes": ["Sites are numbered by element in the order of the structure's list, and are given only where an element's atoms differ by 0.05 e or more.", "A Bader charge is not an oxidation state: in a salt it's usually smaller, and in an alloy it also counts how the atoms share the space.", "Our own script averages the atoms' charges, and gives any maximum of the density on a bond between two like atoms of a non-metal or metalloid to those atoms.", "Electrons between the atoms, as in an electride, count as an atom's unless the density has a maximum there.", "The values leave out spin–orbit coupling."], "caution": "The crystal's structure or ground state is in some doubt; see the notes after the results.", "values": {"mean_charges_e": {"Ta": 1.37, "Se": -0.92}, "charges_of_unlike_sites_e": {"Ta1": 1.33, "Ta2": 1.42, "Se1": -0.89, "Se2": -0.89, "Se3": -0.97}, "mean_basin_volumes_Å3": {"Ta": 14.5, "Se": 24.6}}, "structure": {"cell": {"a": 14.328, "b": 3.417, "c": 9.997, "beta": 122.72}, "sites": [["Ta", "4i", 0.1674, 0, 0.3802], ["Ta", "4i", 0.2551, 0, 0.1274], ["Se", "4i", 0.0948, 0, 0.8294], ["Se", "4i", 0.3715, 0, 0.4606], ["Se", "4i", 0.3764, 0, 0.8467]], "relaxed_in": "r²SCAN", "starting_structure": "a guess, made by putting other elements into another crystal's structure, and relaxing or resizing it with learned potentials"}, "ground_state": {"method": "r²SCAN", "program": "our DFT code", "energy_above_hull_meV_per_atom": 12, "magnetic_order": "ferromagnetic", "kind_of_order_is_decided_in_this_method": false}, "notes_on_the_results": {"notes": ["The remaining notes are on the crystal's structure and ground state.", "The magnetic order is undecided, since the lowest states are too close to rank with confidence. DFT often gives a metal weak moments that the real one lacks, so this one's may not be real."]}, "run_times": {"this_property": ["Our DFT code, r²SCAN single point with Bader charges (10 atoms, 400 k-points, spin-polarised): 59 s on 16 vCPUs (AMD EPYC)."]}}